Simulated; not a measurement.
{"formula": "La2Ni9In", "space_group": "Cmmm", "property": "magnetic ground state among collinear orders", "method": {"name": "r²SCAN", "program": "dft", "known_error": "On metals of V to Ni other than oxides and halides in our tests, it told rightly whether a magnet has a net moment or is an antiferromagnet in 82 of 96, made strong magnets' net moments 14% too large on average, and gave moments to 13 of 22 that have no magnetic order. Its competing phases and elements may have used any of our builds. Put on one zero, their energies agreed within 0.13 meV per atom in nine of ten, but about one magnetic run in fifty ended in another state."}, "notes": ["The moments are spins alone, and a site's is that within a sphere whose radius is about 0.4 of its atom's shortest bond.", "A label such as Ni1 counts that element's sites, in the structure's order.", "Moments that are too large can reverse the polarisation's sign, as they do in iron.", "In our tests r²SCAN made most magnetic metals' net moments too large, a few by over half. A weak moment can be several times too large, and even a large one may not be real."], "caution": "Some of these results are doubtful; see the notes after them.", "values": {"magnetic_order": "ferromagnetic", "kind_of_order_is_decided_in_this_method": true, "net_moment_μB_per_formula_unit": 1.81, "magnetisation_T": 0.12, "site_moments_μB": {"La": -0.05, "Ni1": 0.44, "Ni2": 0.36, "Ni3": 0.18, "Ni4": 0.21}, "spin_polarisation_at_fermi_level_percent": -43, "list_of_orders": [{"order": "parallel spins", "energy_meV_per_magnetic_atom": 0}, {"order": "no moments", "energy_meV_per_magnetic_atom": 17.2}]}, "structure": {"cell": {"a": 4.968, "b": 8.901, "c": 8.092}, "sites": [["La", "4k", 0, 0, 0.2277], ["Ni", "2b", 0.5, 0, 0], ["Ni", "4e", 0.25, 0.25, 0], ["Ni", "4f", 0.25, 0.25, 0.5], ["Ni", "8n", 0, 0.3168, 0.2443], ["In", "2c", 0.5, 0, 0.5]], "relaxed_in": "r²SCAN", "starting_structure": "a guess, made by putting other elements into another crystal's structure, and relaxing or resizing it with learned potentials"}, "ground_state": {"method": "r²SCAN", "program": "dft", "energy_above_hull_meV_per_atom": 26}, "notes_on_the_results": {"notes": ["By their coarse meshes of k-points, the list's energies can be several meV off.", "The polarisation is averaged over about 0.1 eV, and is negative since it favours the minority spin.", "DFT often gives a metal weak moments that the real one lacks, so this one's may not be real.", "This is the lowest state found from ten collinear starts. The list's distances and energies, per magnetic atom, are from rougher runs with fewer k-points, on the structure relaxed from parallel spins. With the two compared states relaxed and with the full k-points, the best other state lies 13.8 meV per magnetic atom higher. The atoms that count as magnetic here are 1/3 of the Ni."]}}